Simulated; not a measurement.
{"material": "Fd-3m Y₂Ti₂O₇(110) on P-4m2 Ga₂AsP(100) [zincblende (110)]", "family": "junctions of semiconductors and insulators", "design": {"substrate": "Ga2AsP", "film": "Y2Ti2O7", "fit": 1}, "method": "One abrupt interface between two stoichiometric slabs in vacuum, at 0 K, with the film strained to the substrate. Indices are on the axes of each space group's standard setting. Each crystal was relaxed beforehand in r²SCAN+rVV10 in VASP. The learned potential PET-MAD ranked its faces and endings, and with D3 chose the arrangement, and but for magnetic metals and some other magnets set the film's thinning and inner displacements and each slab's far face, which DFT holds as they are. r²SCAN+rVV10 in our DFT code (PAW, 480 eV, dipole correction) relaxed up to 6 Å on each side of the interface, and the same atoms of each slab alone, for up to three pairs of endings. The values are those of the pair with the highest work of separation less the cost of its two cuts, which is the potential's less what the bare slabs gain in DFT. Band edges are those of the unstrained bulk crystals in HSE06, plus any spin–orbit shift from r²SCAN in VASP, lined up by the atoms' potentials in each slab's middle, and followed to the interface along any field there.", "check_against_measurements": {"summary": "The valence offsets were compared with published measurements on 103 pairs, whatever face was measured, and the conduction offsets on 40, many of them derived from measured gaps. They were 0.91 and 0.93 eV off (root mean square). Half of the valence offsets were within 0.38 eV, but 19 missed by over 1 eV, and the worst by 3.9 eV. Sorted afterwards, those with a face that is said to be made neutral by a partly filled plane, or with a warning of a field, did no better than predicting no change, and those with a gap of over 6 eV were about 1.2 eV off. The work and the dipole are unchecked. About a fifth of the library was added after this comparison: most of its magnets, ordered alloys and semimetals, every crystal of over 24 atoms, and those with Pr, Nd or a noble gas.", "properties": {"valence offset": {"bar": "missed, with a mean error in a change of 0.92 eV, against a bar of 0.35 and 1.76 for predicting no change", "least_change_taken_as_resolved": "0.95 eV"}, "conduction offset": {"bar": "missed, with a mean error in a change of 0.70 eV, against a bar of 0.35 and 1.42 for predicting no change", "least_change_taken_as_resolved": "0.95 eV"}}}, "known_limit": "Our DFT code often warns that a k-mesh, which is shifted off Γ, lacks the crystal's symmetry. For 107 bulk crystals with that warning, the HSE06 gaps were within 0.1 eV of VASP's. Its effect on the slabs is untested.", "warnings": ["Under this face, Ga₂AsP's ordered cell has planes with unlike shares of As and P, where a random alloy's are alike. So its bare levels and the values belong to this ordering and ending, and needn't be the alloy's.", "Ga₂AsP is a small ordered cell, which stands for a crystal whose mixed atoms are usually disordered. Its gap and band edges may differ from a random one's by a few tenths of an eV.", "Nothing tests how far the two crystals would react in time, or whether this interface could be grown. Other faces, endings or oxygen contents can give very different values."], "caution": "Some of these results are doubtful; see the notes after them.", "substrate": {"formula": "Ga2AsP", "space_group": "P-4m2", "lattice_lengths_A": [3.912, 3.912, 5.561], "face": "(100)", "cells_in_the_ending": 1, "outer_planes_before_relaxing": "GaAs, GaP at 2.0 Å", "on_the_relaxed_bare_face": "each element's outermost atom lies at a depth of 0.0 Å for As, 0.7 Å for Ga and 2.3 Å for P", "hse06_gap_eV": 1.76, "r2scan_rvv10_gap_without_spin_orbit_coupling_eV": 1.45, "spin_orbit_coupling_included": true, "bare_ionisation_energy_eV": 5.38, "bare_electron_affinity_eV": 3.62}, "film": {"formula": "Y2Ti2O7", "space_group": "Fd-3m", "lattice_lengths_A": [10.079, 10.079, 10.079], "face": "(110)", "cells_in_the_ending": 1, "outer_planes_before_relaxing": "O₂, YTi at 0.3 Å, O₂ at 0.6 Å, Y₂Ti₂O₆ at 2.1 Å (the cut goes through a plane of O₄, and leaves it partly filled, with O₂)", "on_the_relaxed_bare_face": "each element's outermost atom lies at a depth of 0.0 Å for O, 0.3 Å for Y and 0.4 Å for Ti", "note": "The lattice lengths are the unstrained crystal's, and the bare levels the strained film's.", "hse06_gap_eV": 4.5, "r2scan_rvv10_gap_without_spin_orbit_coupling_eV": 3.29, "spin_orbit_coupling_included": true, "bare_ionisation_energy_eV": 6.87, "bare_electron_affinity_eV": 2.36}, "fit": "1 cell of Y₂Ti₂O₇(110) on 3 of Ga₂AsP(100), with [1-10] along [011], in 65.3 Å² and 204 atoms; the film is strained by −4.4% and −4.9% in the plane and +4.1% along its normal", "values": {"valence_offset_eV": -3.27, "conduction_offset_eV": -0.52, "work_of_separation_J_per_m2": 0.47, "shortest_distance_across_A": 1.98, "interface_dipole_eV": -1.78, "alignment": "staggered (type II), with the lower conduction edge in Y₂Ti₂O₇ and the higher valence edge in Ga₂AsP"}, "standard_errors": {}, "definitions": {"valence_offset_eV": "The film's valence edge less the substrate's.", "conduction_offset_eV": "The film's conduction edge less the substrate's.", "work_of_separation_J_per_m2": "The energy to part the interface into two relaxed slabs, with the film still strained.", "shortest_distance_across_A": "The shortest distance between an atom of the substrate and one of the film.", "interface_dipole_eV": "How far joining raises the film's levels against the substrate's, from where a common vacuum level puts them."}, "search": ["the learned potential PET-MAD, with D3's dispersion, relaxed 32 placings of 2 pairs of endings, and has a work of separation of 0.55 J/m² for this one", "Ga₂AsP ends, before relaxing and in one cell of its face, in GaAs, GaP at 2.0 Å", "Y₂Ti₂O₇ ends, before relaxing and in one cell of its face, in O₂, YTi at 0.3 Å, O₂ at 0.6 Å, Y₂Ti₂O₆ at 2.1 Å (the cut goes through a plane of O₄, and leaves it partly filled, with O₂)", "Ga₂AsP's indices are on its ordered cell's axes, and its (100) is the (110) face of its parent zincblende"], "other_endings": ["in the same DFT with Ga₂AsP ending in GaP, GaAs at 2.0 Å, which ranks 0.06 J/m² behind: valence offset −2.74 eV, conduction offset +0.00 eV, dipole −1.27 eV and work of separation 0.41 J/m², with a bare ionisation energy of 5.40 eV for Ga₂AsP and O–P nearest across (its joined cell's furthest atom, of O, moved 1.06 Å)"], "bonding": "shortest distance across 1.98 Å (O–Ga, the film's atom first); contacts within 1.17 times their covalent radii and 0.7 Å of both atoms' shortest: O–Ga 3.1 per nm² at 1.98–2.00 Å, Y–As 3.1 per nm² at 2.97–3.15 Å", "structure": {"cell_A": [[3.912, 5.561, 0.0], [-7.824, 5.561, 0.0], [0.0, 0.0, 60.48]], "symbols": "Ga P Ga As Ga P Ga As Ga P Ga As Ga P Ga As Ga P Ga As Ga P Ga As Ga P Ga As Ga P Ga As Ga P Ga As Ga P Ga As Ga P Ga As Ga P Ga As Ga P Ga As Ga P Ga As Ga P Ga As Ga P Ga As Ga P Ga As Ga P Ga As O O Y Ti O O Y Y Ti Ti O O O O O O O O O O Y Y Ti Ti O O O O Y Y Ti Ti O O O O O O O O O O Y Y Ti Ti O O O O Y Y Ti Ti O O O O O O O O O O Y Y Ti Ti O O O O Y Y Ti Ti O O O O O O O O O O Y Y Ti Ti O O O O Y Y Ti Ti O O O O O O O O O O Y Y Ti Ti O O O O Y Y Ti Ti O O O O O O O O Y Ti O O", "substrate_atoms": 72, "positions_from_the_learned_potential_A": [[-3.91, 7.37, 7.63], [-1.96, 8.51, 7.09], [-1.95, 9.68, 9.16], [-3.91, 5.55, 9.2], [-3.91, 7.0, 11.17], [-1.95, 8.36, 11.16], [-1.96, 9.68, 13.12], [-3.91, 5.56, 13.12], [-3.91, 7.0, 15.08], [-1.96, 8.34, 15.08], [-1.96, 9.68, 17.03], [-3.91, 5.56, 17.03], [-3.91, 7.0, 18.99], [-1.96, 8.34, 18.99], [-1.96, 9.68, 20.95], [-3.91, 5.56, 20.95], [-3.91, 7.0, 22.9], [-1.96, 8.34, 22.9], [-1.97, 9.72, 24.83], [-3.9, 5.58, 24.89], [-3.9, 6.94, 26.95], [-1.95, 8.32, 26.75], [-5.79, 4.49, 28.31], [-3.97, 5.8, 29.13], [-0.0, 1.81, 7.63], [1.96, 2.95, 7.09], [1.96, 4.12, 9.16], [-3.91, 11.11, 9.2], [0.0, 1.44, 11.17], [1.96, 2.8, 11.16], [1.96, 4.12, 13.12], [0.0, 0.0, 13.12], [0.0, 1.44, 15.08], [-5.87, 8.34, 15.08], [1.96, 4.12, 17.03], [0.0, 0.0, 17.03], [0.0, 1.44, 18.99], [-5.87, 8.34, 18.99], [1.96, 4.12, 20.95], [0.0, 0.0, 20.95], [0.0, 1.44, 22.9], [-5.87, 8.34, 22.9], [1.95, 4.11, 24.86], [3.88, 5.58, 24.86], [-0.06, 1.42, 26.87], [-5.9, 8.24, 26.75], [1.9, 4.23, 28.48], [3.87, 5.53, 28.81], [-0.0, 7.37, 7.63], [-1.96, 2.95, 7.09], [-1.95, 4.12, 9.16], [0.0, 5.55, 9.2], [0.0, 7.0, 11.17], [-1.95, 2.8, 11.16], [-1.96, 4.12, 13.12], [0.0, 5.56, 13.12], [0.0, 7.0, 15.08], [-1.96, 2.78, 15.08], [-1.96, 4.12, 17.03], [0.0, 5.56, 17.03], [0.0, 7.0, 18.99], [-1.96, 2.78, 18.99], [-1.96, 4.12, 20.95], [0.0, 5.56, 20.95], [0.0, 7.0, 22.9], [-1.96, 2.78, 22.9], [-1.95, 4.13, 24.91], [0.01, 5.57, 24.83], [0.04, 7.04, 26.75], [-1.95, 2.86, 26.93], [-2.01, 4.37, 28.92], [0.03, 5.77, 28.74], [-3.95, 4.2, 53.38], [-1.81, 7.24, 53.39], [-4.08, 6.56, 53.09], [-1.74, 9.07, 52.99], [-3.73, 8.83, 52.81], [-6.09, 5.47, 52.8], [-0.99, 6.44, 51.39], [-2.94, 3.68, 51.36], [-4.79, 9.25, 51.32], [-6.84, 6.33, 51.31], [-3.18, 5.93, 51.3], [0.98, 7.15, 51.36], [3.23, 5.53, 51.46], [-5.88, 7.84, 51.87], [-1.32, 8.77, 51.26], [-0.73, 4.19, 51.39], [-3.77, 8.64, 49.92], [1.82, 4.14, 49.78], [0.16, 1.79, 49.79], [-5.93, 5.58, 49.91], [1.94, 6.45, 49.59], [-3.77, 6.34, 49.28], [-1.95, 9.22, 49.35], [-0.03, 3.69, 49.75], [-4.09, 4.09, 49.08], [-1.79, 3.26, 49.13], [-0.21, 5.49, 49.13], [-1.75, 7.41, 49.07], [-6.9, 6.55, 47.62], [-5.0, 9.25, 47.61], [-2.85, 3.61, 47.6], [-0.9, 6.38, 47.6], [2.84, 5.81, 47.64], [-4.84, 7.11, 47.59], [-2.58, 5.5, 47.57], [0.67, 7.36, 47.61], [0.6, 3.23, 47.58], [-2.63, 9.71, 47.66], [-1.79, 3.2, 46.08], [-4.04, 4.1, 46.08], [-1.75, 7.36, 46.08], [-0.16, 5.51, 46.08], [-3.89, 6.43, 45.75], [1.98, 6.43, 45.75], [0.02, 3.65, 45.75], [-1.94, 9.22, 45.75], [1.83, 4.1, 45.42], [-3.75, 8.77, 45.43], [-6.03, 5.51, 45.42], [0.2, 1.79, 45.42], [-0.96, 6.44, 43.9], [-2.92, 3.65, 43.9], [-4.87, 9.21, 43.89], [-6.83, 6.43, 43.89], [-2.98, 5.78, 43.9], [1.06, 7.09, 43.9], [3.28, 5.5, 43.89], [-5.2, 7.36, 43.9], [-1.33, 8.78, 43.9], [-0.59, 4.09, 43.9], [-3.75, 8.76, 42.37], [1.83, 4.1, 42.37], [0.2, 1.8, 42.37], [-6.03, 5.51, 42.37], [1.98, 6.43, 42.04], [-3.89, 6.43, 42.04], [-1.94, 9.21, 42.04], [0.02, 3.65, 42.04], [-4.04, 4.1, 41.71], [-1.79, 3.21, 41.72], [-0.16, 5.51, 41.71], [-1.75, 7.35, 41.71], [-6.83, 6.44, 40.19], [-4.87, 9.21, 40.19], [-2.91, 3.65, 40.19], [-0.96, 6.43, 40.18], [2.89, 5.78, 40.19], [-4.81, 7.09, 40.19], [-2.58, 5.5, 40.18], [0.67, 7.36, 40.19], [0.63, 3.22, 40.19], [-2.55, 9.65, 40.19], [-1.79, 3.2, 38.66], [-4.04, 4.1, 38.66], [-1.75, 7.36, 38.66], [-0.16, 5.51, 38.66], [-3.89, 6.43, 38.33], [1.98, 6.43, 38.33], [0.02, 3.65, 38.33], [-1.94, 9.22, 38.33], [1.83, 4.1, 38.0], [-3.75, 8.77, 38.01], [-6.03, 5.51, 38.0], [0.2, 1.79, 38.0], [-0.98, 6.49, 36.42], [-3.05, 3.68, 36.65], [-4.8, 9.19, 36.51], [-6.77, 6.43, 36.52], [-3.0, 5.81, 36.46], [1.09, 7.12, 36.42], [3.34, 5.48, 36.48], [-5.16, 7.35, 36.45], [-1.37, 8.78, 36.48], [-0.79, 4.07, 36.34], [-3.79, 8.86, 34.86], [1.64, 4.07, 35.3], [0.17, 1.8, 34.96], [-6.0, 5.49, 34.98], [2.11, 6.2, 34.71], [-3.91, 6.51, 34.55], [-2.02, 9.24, 34.42], [0.03, 3.65, 34.65], [-3.89, 4.09, 34.32], [-1.6, 2.95, 33.56], [-0.07, 5.6, 34.24], [-1.78, 7.35, 34.3], [-6.84, 6.46, 32.92], [-4.61, 9.08, 32.19], [-2.96, 3.78, 32.77], [-0.92, 6.38, 32.78], [2.74, 5.61, 32.71], [-4.82, 7.05, 32.71], [-2.55, 5.56, 32.49], [0.02, 7.88, 32.05], [0.97, 3.29, 32.86], [-2.5, 9.72, 32.69], [-1.74, 3.42, 30.58], [0.01, 5.36, 31.6], [1.8, 6.71, 30.95], [0.2, 3.47, 31.18], [1.86, 3.67, 30.34], [0.05, 1.68, 31.09]], "relaxed_positions_A": [[-3.91, 7.37, 7.63], [-1.96, 8.51, 7.09], [-1.95, 9.68, 9.16], [-3.91, 5.55, 9.2], [-3.91, 7.0, 11.17], [-1.95, 8.36, 11.16], [-1.96, 9.68, 13.12], [-3.91, 5.56, 13.12], [-3.91, 7.0, 15.08], [-1.96, 8.34, 15.08], [-1.96, 9.68, 17.03], [-3.91, 5.56, 17.03], [-3.91, 7.0, 18.99], [-1.96, 8.34, 18.99], [-1.96, 9.68, 20.95], [-3.91, 5.56, 20.95], [-3.91, 7.0, 22.9], [-1.96, 8.34, 22.9], [-1.98, 9.71, 24.83], [-3.91, 5.57, 24.9], [-3.92, 6.93, 26.94], [-1.97, 8.31, 26.76], [-5.8, 4.47, 28.31], [-3.98, 5.78, 29.14], [-0.0, 1.81, 7.63], [1.96, 2.95, 7.09], [1.96, 4.12, 9.16], [-3.91, 11.11, 9.2], [0.0, 1.44, 11.17], [1.96, 2.8, 11.16], [1.96, 4.12, 13.12], [0.0, 0.0, 13.12], [0.0, 1.44, 15.08], [-5.87, 8.34, 15.08], [1.96, 4.12, 17.03], [0.0, 0.0, 17.03], [0.0, 1.44, 18.99], [-5.87, 8.34, 18.99], [1.96, 4.12, 20.95], [0.0, 0.0, 20.95], [0.0, 1.44, 22.9], [-5.87, 8.34, 22.9], [1.95, 4.1, 24.85], [3.87, 5.57, 24.86], [-0.07, 1.42, 26.86], [-5.91, 8.23, 26.75], [1.91, 4.24, 28.43], [3.87, 5.53, 28.82], [-0.0, 7.37, 7.63], [-1.96, 2.95, 7.09], [-1.95, 4.12, 9.16], [0.0, 5.55, 9.2], [0.0, 7.0, 11.17], [-1.95, 2.8, 11.16], [-1.96, 4.12, 13.12], [0.0, 5.56, 13.12], [0.0, 7.0, 15.08], [-1.96, 2.78, 15.08], [-1.96, 4.12, 17.03], [0.0, 5.56, 17.03], [0.0, 7.0, 18.99], [-1.96, 2.78, 18.99], [-1.96, 4.12, 20.95], [0.0, 5.56, 20.95], [0.0, 7.0, 22.9], [-1.96, 2.78, 22.9], [-1.96, 4.12, 24.89], [0.0, 5.56, 24.83], [0.02, 7.04, 26.75], [-1.97, 2.85, 26.94], [-2.02, 4.36, 28.89], [0.02, 5.75, 28.75], [-3.92, 4.21, 53.37], [-1.79, 7.25, 53.38], [-4.06, 6.58, 53.09], [-1.72, 9.09, 52.98], [-3.7, 8.85, 52.8], [-6.07, 5.49, 52.79], [-0.96, 6.46, 51.38], [-2.91, 3.7, 51.35], [-4.76, 9.26, 51.31], [-6.81, 6.35, 51.3], [-3.15, 5.95, 51.29], [1.01, 7.17, 51.35], [3.25, 5.55, 51.45], [-5.86, 7.86, 51.86], [-1.29, 8.79, 51.25], [-0.7, 4.2, 51.38], [-3.74, 8.66, 49.91], [1.85, 4.16, 49.78], [0.18, 1.8, 49.78], [-5.91, 5.6, 49.9], [1.97, 6.47, 49.58], [-3.74, 6.36, 49.27], [-1.92, 9.24, 49.34], [-0.0, 3.7, 49.74], [-4.06, 4.1, 49.07], [-1.76, 3.28, 49.12], [-0.19, 5.51, 49.12], [-1.73, 7.42, 49.06], [-6.88, 6.56, 47.61], [-4.97, 9.27, 47.6], [-2.82, 3.63, 47.59], [-0.88, 6.4, 47.59], [2.87, 5.83, 47.63], [-4.81, 7.13, 47.58], [-2.56, 5.51, 47.56], [0.7, 7.38, 47.6], [0.63, 3.25, 47.57], [-2.6, 9.72, 47.65], [-1.76, 3.22, 46.07], [-4.02, 4.12, 46.07], [-1.73, 7.37, 46.07], [-0.14, 5.53, 46.07], [-3.87, 6.45, 45.74], [2.0, 6.45, 45.74], [0.04, 3.67, 45.74], [-1.91, 9.23, 45.74], [1.85, 4.12, 45.41], [-3.72, 8.78, 45.42], [-6.01, 5.53, 45.41], [0.23, 1.81, 45.41], [-0.93, 6.45, 43.89], [-2.89, 3.67, 43.89], [-4.85, 9.23, 43.89], [-6.8, 6.45, 43.88], [-2.95, 5.79, 43.89], [1.08, 7.1, 43.89], [3.31, 5.51, 43.88], [-5.17, 7.38, 43.89], [-1.3, 8.8, 43.89], [-0.57, 4.11, 43.89], [-3.72, 8.78, 42.36], [1.85, 4.12, 42.36], [0.23, 1.81, 42.36], [-6.01, 5.53, 42.36], [2.0, 6.45, 42.03], [-3.87, 6.45, 42.03], [-1.91, 9.23, 42.03], [0.04, 3.67, 42.03], [-4.02, 4.12, 41.7], [-1.77, 3.22, 41.71], [-0.14, 5.53, 41.7], [-1.73, 7.37, 41.7], [-6.8, 6.45, 40.18], [-4.85, 9.23, 40.18], [-2.89, 3.67, 40.18], [-0.93, 6.45, 40.17], [2.92, 5.79, 40.18], [-4.78, 7.1, 40.18], [-2.56, 5.51, 40.17], [0.7, 7.38, 40.18], [0.66, 3.23, 40.18], [-2.52, 9.67, 40.18], [-1.76, 3.22, 38.65], [-4.02, 4.12, 38.65], [-1.73, 7.37, 38.65], [-0.14, 5.53, 38.65], [-3.87, 6.45, 38.32], [2.0, 6.45, 38.32], [0.04, 3.67, 38.32], [-1.91, 9.23, 38.32], [1.85, 4.12, 37.99], [-3.72, 8.78, 38.0], [-6.01, 5.53, 37.99], [0.23, 1.81, 37.99], [-0.96, 6.5, 36.39], [-3.01, 3.7, 36.61], [-4.77, 9.2, 36.48], [-6.75, 6.44, 36.48], [-2.97, 5.83, 36.46], [1.12, 7.13, 36.42], [3.35, 5.5, 36.49], [-5.13, 7.36, 36.46], [-1.32, 8.8, 36.5], [-0.74, 4.08, 36.35], [-3.72, 8.87, 34.92], [1.68, 4.08, 35.26], [0.2, 1.82, 34.96], [-5.98, 5.51, 34.97], [2.13, 6.22, 34.7], [-3.88, 6.53, 34.54], [-1.97, 9.27, 34.39], [0.06, 3.67, 34.62], [-3.89, 4.13, 34.29], [-1.62, 2.98, 33.63], [-0.05, 5.63, 34.27], [-1.75, 7.38, 34.31], [-6.83, 6.5, 32.88], [-4.62, 9.12, 32.13], [-2.92, 3.79, 32.74], [-0.9, 6.41, 32.78], [2.77, 5.64, 32.71], [-4.8, 7.12, 32.73], [-2.53, 5.6, 32.52], [0.04, 7.91, 32.06], [0.95, 3.32, 32.85], [-2.5, 9.75, 32.69], [-1.78, 3.46, 30.65], [0.05, 5.4, 31.64], [1.82, 6.72, 30.9], [0.18, 3.51, 31.13], [1.86, 3.69, 30.33], [0.06, 1.72, 31.08]], "largest_force_eV_per_A": 0.025}, "notes_on_the_results": {"warnings": ["In the slab of Y₂Ti₂O₇, the elements' potentials have shifted from the bulk's by amounts that differ by 0.55 eV, and their mean places its edges.", "Y₂Ti₂O₇'s bare levels, and so the dipole, are those of its partly filled plane, and may be far from a real surface's. So may the line-up, where the crystals hardly bond."]}, "run_times": ["structure search with the learned potential PET-MAD and D3 (204 atoms): 636 s on 16 vCPUs (AMD EPYC).", "r²SCAN+rVV10 potentials and edges of a bulk crystal in our DFT code, 2 runs (4 to 22 atoms): 7 to 8 s each on 16 vCPUs (AMD EPYC, Intel Xeon).", "HSE06 band edges of a bulk crystal in our DFT code (4 atoms): 6 s on 16 vCPUs (AMD EPYC).", "HSE06 band edges of a bulk crystal in our DFT code (22 atoms): 8 s on 60 vCPUs (AMD EPYC).", "r²SCAN+rVV10 relaxation of a slab in our DFT code, 6 runs (72 to 204 atoms): 101 to 3,863 s each on 16 vCPUs (AMD EPYC, Intel Xeon).", "r²SCAN+rVV10 single point of a slab in our DFT code, 5 runs (72 to 204 atoms): 36 to 380 s each on 16 vCPUs (AMD EPYC, Intel Xeon)."]}